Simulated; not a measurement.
{"material": "P-4m2 CdZnTe₂(112) [zincblende (110)] on Ia-3 Y₂O₃(110)", "family": "junctions of semiconductors and insulators", "design": {"substrate": "Y2O3", "film": "CdZnTe2", "fit": 1}, "method": "One abrupt interface between two stoichiometric slabs in vacuum, at 0 K, with the film strained to the substrate. Indices are on the axes of each space group's standard setting. Each crystal was relaxed beforehand in r²SCAN+rVV10 in VASP. The learned potential PET-MAD ranked its faces and endings, and with D3 chose the arrangement, and but for magnetic metals and some other magnets set the film's thinning and inner displacements and each slab's far face, which DFT holds as they are. r²SCAN+rVV10 in our DFT code (PAW, 480 eV, dipole correction) relaxed up to 6 Å on each side of the interface, and the same atoms of each slab alone, for up to three pairs of endings. The values are those of the pair with the highest work of separation less the cost of its two cuts, which is the potential's less what the bare slabs gain in DFT. Band edges are those of the unstrained bulk crystals in HSE06, plus any spin–orbit shift from r²SCAN in VASP, lined up by the atoms' potentials in each slab's middle, and followed to the interface along any field there.", "check_against_measurements": {"summary": "The valence offsets were compared with published measurements on 103 pairs, whatever face was measured, and the conduction offsets on 40, many of them derived from measured gaps. They were 0.91 and 0.93 eV off (root mean square). Half of the valence offsets were within 0.38 eV, but 19 missed by over 1 eV, and the worst by 3.9 eV. Sorted afterwards, those with a face that is said to be made neutral by a partly filled plane, or with a warning of a field, did no better than predicting no change, and those with a gap of over 6 eV were about 1.2 eV off. The work and the dipole are unchecked. About a fifth of the library was added after this comparison: most of its magnets, ordered alloys and semimetals, every crystal of over 24 atoms, and those with Pr, Nd or a noble gas.", "properties": {"valence offset": {"bar": "missed, with a mean error in a change of 0.92 eV, against a bar of 0.35 and 1.76 for predicting no change", "least_change_taken_as_resolved": "0.95 eV"}, "conduction offset": {"bar": "missed, with a mean error in a change of 0.70 eV, against a bar of 0.35 and 1.42 for predicting no change", "least_change_taken_as_resolved": "0.95 eV"}}}, "warnings": ["Only those faces of Y₂O₃ that have small cells were tried, so it may have one of lower energy.", "CdZnTe₂ is a small ordered cell, which stands for a crystal whose mixed atoms are usually disordered. Its gap and band edges may differ from a random one's by a few tenths of an eV.", "Nothing tests how far the two crystals would react in time, or whether this interface could be grown. Other faces, endings or oxygen contents can give very different values."], "substrate": {"formula": "Y2O3", "space_group": "Ia-3", "lattice_lengths_A": [10.585, 10.585, 10.585], "face": "(110)", "cells_in_the_ending": 1, "outer_planes_before_relaxing": "Y₃O₃, YO₃ at 0.4 Å, YO₃ at 1.9 Å, Y₃O₂ at 2.2 Å", "on_the_relaxed_bare_face": "each element's outermost atom lies at a depth of 0.0 Å for O and 0.1 Å for Y", "hse06_gap_eV": 5.68, "r2scan_rvv10_gap_without_spin_orbit_coupling_eV": 4.61, "spin_orbit_coupling_included": true, "bare_ionisation_energy_eV": 5.93, "bare_electron_affinity_eV": 0.25}, "film": {"formula": "CdZnTe2", "space_group": "P-4m2", "lattice_lengths_A": [4.431, 4.431, 6.381], "face": "(112)", "cells_in_the_ending": 1, "outer_planes_before_relaxing": "CdZnTe₂, CdZnTe₂ at 2.3 Å", "on_the_relaxed_bare_face": "each element's outermost atom lies at a depth of 0.0 Å for Te, 0.9 Å for Cd and 0.9 Å for Zn", "note": "The lattice lengths are the unstrained crystal's, and the bare levels the strained film's.", "hse06_gap_eV": 1.53, "r2scan_rvv10_gap_without_spin_orbit_coupling_eV": 1.36, "spin_orbit_coupling_included": true, "bare_ionisation_energy_eV": 5.33, "bare_electron_affinity_eV": 3.8}, "fit": "3 cells of CdZnTe₂(112) on 2 of Y₂O₃(110), with [20-1] along [001], in 158.5 Å² and 320 atoms; the film is strained by −2.5% and −3.4% in the plane and +2.6% along its normal", "values": {"valence_offset_eV": 2.35, "conduction_offset_eV": -1.8, "work_of_separation_J_per_m2": 0.56, "shortest_distance_across_A": 1.97, "interface_dipole_eV": 1.75, "alignment": "straddling (type I), with the lower conduction edge in CdZnTe₂ and the higher valence edge in CdZnTe₂"}, "standard_errors": {}, "definitions": {"valence_offset_eV": "The film's valence edge less the substrate's.", "conduction_offset_eV": "The film's conduction edge less the substrate's.", "work_of_separation_J_per_m2": "The energy to part the interface into two relaxed slabs, with the film still strained.", "shortest_distance_across_A": "The shortest distance between an atom of the substrate and one of the film.", "interface_dipole_eV": "How far joining raises the film's levels against the substrate's, from where a common vacuum level puts them."}, "search": ["the learned potential PET-MAD, with D3's dispersion, relaxed 64 placings of 2 pairs of endings, and has a work of separation of 0.64 J/m² for this one", "Y₂O₃ ends, before relaxing and in one cell of its face, in Y₃O₃, YO₃ at 0.4 Å, YO₃ at 1.9 Å, Y₃O₂ at 2.2 Å", "CdZnTe₂ ends, before relaxing and in one cell of its face, in CdZnTe₂, CdZnTe₂ at 2.3 Å", "CdZnTe₂'s indices are on its ordered cell's axes, and its (112) is the (110) face of its parent zincblende"], "other_endings": ["in the same DFT with Y₂O₃ ending in YO₃, Y₃O₂ at 0.4 Å, O at 0.6 Å, Y₃O₃ at 2.1 Å, which ranks 0.06 J/m² behind: valence offset +2.20 eV, conduction offset −1.95 eV, dipole +1.43 eV and work of separation 0.50 J/m², with a bare ionisation energy of 6.10 eV for Y₂O₃ and Zn–O nearest across (its joined cell's furthest atom, of Zn, moved 1.02 Å)"], "bonding": "shortest distance across 1.97 Å (Zn–O, the film's atom first); contacts within 1.17 times their covalent radii and 0.7 Å of both atoms' shortest: Zn–O 1.3 per nm² at 1.97–2.03 Å, Cd–O 1.9 per nm² at 2.20–2.36 Å, Te–Y 5.7 per nm² at 3.09–3.79 Å, Cd–Y 0.6 per nm² at 3.57 Å", "structure": {"cell_A": [[6.111, 8.643, 0.0], [-12.223, 8.643, 0.0], [0.0, 0.0, 53.76]], "symbols": "O Y O O Y Y O O Y O Y O O O Y Y O O O Y O Y O O Y Y O O Y O Y O O O Y Y O O O Y O Y O O Y Y O O Y O Y O O O Y Y O O O Y O Y O O Y Y O O Y O Y O O O Y Y O O O Y O Y O O Y Y O O Y O Y O O O Y Y O O O Y O Y O O Y Y O O Y O Y O O O Y Y O O O Y O Y O O Y Y O O Y O Y O O O Y Y O O O Y O Y O O Y Y O O Y O Y O O O Y Y O O O Y O Y O O Y Y O O Y O Y O O O Y Y O O O Y O Y O O Y Y O O Y O Y O O O Y Y O O O Y Te Cd Zn Te Te Cd Zn Te Te Cd Zn Te Te Cd Zn Te Te Cd Zn Te Te Cd Zn Te Te Cd Zn Te Te Cd Zn Te Te Cd Zn Te Te Cd Zn Te Te Cd Zn Te Te Cd Zn Te Te Cd Zn Te Te Cd Zn Te Te Cd Zn Te Te Cd Zn Te Te Cd Zn Te Te Cd Zn Te Te Cd Zn Te Te Cd Zn Te Te Cd Zn Te Te Cd Zn Te Te Cd Zn Te Te Cd Zn Te Te Cd Zn Te Te Cd Zn Te Te Cd Zn Te Te Cd Zn Te Te Cd Zn Te Te Cd Zn Te", "substrate_atoms": 200, "positions_from_the_learned_potential_A": [[0.86, 4.26, 6.61], [-7.91, 8.86, 6.8], [-8.39, 10.98, 6.68], [-5.57, 14.57, 6.83], [1.54, 2.23, 6.98], [4.61, 6.53, 7.01], [2.45, 6.98, 6.87], [-3.71, 10.61, 7.18], [-1.24, 4.17, 7.16], [-9.96, 8.66, 7.22], [1.72, 5.35, 8.32], [5.25, 7.83, 8.56], [-6.97, 9.46, 8.62], [-8.18, 13.87, 8.6], [-7.81, 11.64, 8.71], [-1.72, 7.27, 8.63], [-5.62, 12.03, 8.86], [2.09, 3.11, 8.9], [-0.47, 5.4, 8.86], [-4.75, 9.9, 8.96], [-0.73, 8.54, 10.27], [4.38, 6.63, 10.39], [2.06, 6.44, 10.34], [-0.46, 2.31, 10.54], [-1.51, 4.33, 10.61], [-7.64, 8.64, 10.62], [-5.64, 14.98, 10.67], [-8.17, 10.86, 10.84], [-10.49, 10.67, 10.84], [-5.37, 8.72, 10.93], [-1.33, 7.42, 12.23], [-5.64, 11.88, 12.31], [-8.17, 14.23, 12.32], [-0.47, 5.26, 12.39], [1.73, 5.68, 12.47], [-4.38, 10.0, 12.47], [2.06, 3.47, 12.56], [0.86, 7.84, 12.63], [-11.36, 9.45, 12.64], [-7.84, 12.02, 12.72], [3.92, 8.64, 14.03], [-4.78, 13.1, 14.1], [-2.33, 6.71, 14.11], [-8.44, 10.48, 14.26], [-7.64, 15.12, 14.34], [1.53, 2.16, 14.34], [-0.73, 2.48, 14.43], [2.33, 6.25, 14.58], [1.73, 8.5, 14.59], [-6.97, 12.97, 14.66], [-4.38, 9.58, 15.97], [2.19, 3.52, 16.05], [-0.86, 5.12, 16.06], [-11.23, 9.5, 16.13], [-1.73, 7.28, 16.22], [-7.84, 11.6, 16.22], [0.47, 7.7, 16.3], [5.12, 7.38, 16.37], [-6.58, 9.72, 16.38], [1.33, 5.54, 16.46], [-6.84, 12.87, 17.77], [1.33, 2.3, 17.84], [-4.05, 10.76, 17.85], [2.58, 6.62, 18.01], [-7.64, 8.64, 18.09], [-1.53, 4.32, 18.09], [-8.69, 10.66, 18.17], [-2.06, 6.52, 18.32], [-7.44, 14.98, 18.33], [0.73, 4.41, 18.41], [-7.45, 11.77, 19.73], [0.46, 7.55, 19.79], [-11.21, 9.86, 19.8], [-6.58, 9.59, 19.83], [-4.4, 10.03, 19.98], [1.75, 5.67, 19.95], [5.15, 7.78, 20.02], [-5.24, 12.19, 20.21], [-8.31, 13.8, 20.07], [-1.74, 7.73, 20.16], [1.0, 4.25, 21.56], [-7.79, 8.74, 21.54], [-8.49, 10.96, 21.54], [-5.34, 14.8, 21.85], [-10.7, 10.73, 21.84], [4.57, 6.53, 21.88], [2.33, 6.79, 21.92], [-3.82, 10.58, 22.16], [-1.29, 4.26, 22.08], [-9.98, 8.6, 22.2], [1.82, 5.2, 23.38], [5.33, 8.01, 23.42], [-6.74, 9.57, 23.22], [-8.17, 13.49, 23.09], [-7.85, 11.47, 23.59], [-1.69, 7.31, 23.58], [-5.6, 11.92, 24.11], [-10.13, 11.37, 23.98], [-0.29, 5.72, 23.69], [-4.8, 9.78, 23.9], [-2.2, 12.9, 6.61], [1.26, 8.86, 6.8], [0.77, 10.98, 6.68], [-2.52, 5.92, 6.83], [-1.51, 10.87, 6.98], [-4.56, 6.53, 7.01], [-6.72, 6.98, 6.87], [-0.66, 1.96, 7.18], [-4.3, 12.81, 7.16], [-0.79, 8.66, 7.22], [-7.44, 5.35, 8.32], [-3.91, 7.83, 8.56], [2.2, 9.46, 8.62], [-5.13, 5.23, 8.6], [1.35, 11.64, 8.71], [-4.77, 15.91, 8.63], [-2.56, 3.38, 8.86], [-0.97, 11.75, 8.9], [-3.52, 14.04, 8.86], [-1.69, 1.26, 8.96], [-9.9, 8.54, 10.27], [-4.79, 6.63, 10.39], [-7.11, 6.44, 10.34], [-3.52, 10.95, 10.54], [-4.57, 12.97, 10.61], [1.52, 8.64, 10.62], [-2.58, 6.34, 10.67], [1.0, 10.86, 10.84], [-1.32, 10.67, 10.84], [3.8, 8.72, 10.93], [-4.38, 16.06, 12.23], [-2.58, 3.24, 12.31], [-5.12, 5.59, 12.32], [-3.53, 13.9, 12.39], [-7.44, 5.68, 12.47], [-1.33, 1.36, 12.47], [-0.99, 12.11, 12.56], [-8.31, 7.84, 12.63], [-2.19, 9.45, 12.64], [1.33, 12.02, 12.72], [-5.25, 8.64, 14.03], [-1.73, 4.46, 14.1], [-5.38, 15.36, 14.11], [0.73, 10.48, 14.26], [-4.58, 6.48, 14.34], [-1.53, 10.8, 14.34], [-3.78, 11.13, 14.43], [-6.84, 6.25, 14.58], [-7.44, 8.5, 14.59], [-3.92, 4.33, 14.66], [-1.33, 0.94, 15.97], [-0.86, 12.16, 16.05], [-3.92, 13.77, 16.06], [-2.06, 9.5, 16.13], [-4.78, 15.92, 16.22], [1.33, 11.6, 16.22], [-8.69, 7.7, 16.3], [-4.05, 7.38, 16.37], [2.58, 9.72, 16.38], [-7.84, 5.54, 16.46], [-3.78, 4.23, 17.77], [-1.73, 10.94, 17.84], [-0.99, 2.12, 17.85], [-6.58, 6.62, 18.01], [1.53, 8.64, 18.09], [-4.58, 12.96, 18.09], [0.47, 10.66, 18.17], [-5.12, 15.17, 18.32], [-4.38, 6.34, 18.33], [-2.33, 13.05, 18.41], [-4.36, 3.1, 19.71], [-8.69, 7.53, 19.77], [-2.09, 9.92, 19.82], [2.6, 9.58, 19.87], [-1.32, 1.36, 19.94], [-7.45, 5.66, 19.96], [-4.07, 7.79, 20.06], [-2.16, 3.56, 20.1], [-5.25, 5.11, 20.13], [-4.78, 16.31, 20.18], [-2.3, 13.01, 21.57], [1.33, 8.77, 21.58], [0.68, 11.02, 21.51], [-2.32, 6.23, 21.75], [-1.54, 10.84, 21.87], [-4.6, 6.45, 21.87], [-6.83, 6.75, 21.9], [-0.71, 1.97, 22.02], [-4.43, 12.82, 22.27], [-0.88, 8.68, 22.19], [-1.3, 13.85, 23.44], [-3.9, 7.76, 23.58], [2.27, 9.5, 23.38], [-5.14, 5.19, 23.7], [1.3, 11.6, 23.58], [-4.84, 15.98, 23.62], [-2.69, 3.37, 23.4], [-0.95, 11.76, 23.73], [-3.44, 14.18, 24.03], [-1.83, 1.31, 23.73], [4.58, 8.54, 47.15], [-7.36, 9.51, 46.26], [-11.39, 8.14, 46.25], [-9.94, 10.13, 46.95], [-4.62, 14.93, 44.59], [4.06, 9.69, 44.64], [-10.26, 11.26, 44.61], [-6.75, 7.65, 44.35], [-9.75, 9.91, 42.37], [-5.19, 16.26, 42.23], [-7.25, 9.12, 42.23], [4.38, 8.41, 42.12], [-6.72, 7.73, 40.05], [-10.32, 11.21, 39.94], [3.91, 9.83, 39.94], [-4.83, 14.88, 39.83], [4.44, 8.44, 37.76], [-7.3, 9.03, 37.64], [-5.29, 16.29, 37.65], [-9.96, 9.82, 37.54], [-4.76, 14.91, 35.46], [3.86, 9.74, 35.35], [1.8, 2.6, 35.35], [-6.94, 7.65, 35.24], [-9.89, 9.85, 33.17], [-5.34, 16.21, 33.06], [-7.4, 9.07, 33.06], [4.23, 8.36, 32.95], [-6.88, 7.66, 30.84], [-10.49, 11.09, 30.71], [3.63, 9.92, 30.96], [-4.86, 14.72, 30.77], [4.34, 8.23, 29.11], [-7.46, 8.84, 28.37], [-5.31, 16.46, 28.9], [-10.05, 9.91, 28.22], [-5.35, 15.35, 26.57], [-6.04, 12.73, 26.09], [1.7, 2.83, 25.9], [-7.26, 7.67, 25.82], [-5.61, 11.42, 47.15], [0.79, 12.39, 46.26], [-3.25, 11.02, 46.25], [-1.79, 13.01, 46.95], [-2.58, 9.17, 44.59], [-6.13, 12.57, 44.64], [-2.11, 14.14, 44.61], [1.4, 10.53, 44.35], [-1.6, 12.79, 42.37], [-3.15, 10.5, 42.23], [0.89, 12.0, 42.23], [-5.81, 11.29, 42.12], [1.42, 10.61, 40.05], [-2.17, 14.09, 39.94], [-6.27, 12.71, 39.94], [-2.79, 9.12, 39.83], [-5.74, 11.32, 37.76], [0.85, 11.91, 37.64], [-3.25, 10.53, 37.65], [-1.81, 12.71, 37.54], [-2.72, 9.15, 35.46], [-6.32, 12.62, 35.35], [-2.27, 14.12, 35.35], [1.21, 10.53, 35.24], [-1.74, 12.74, 33.17], [-3.3, 10.45, 33.06], [0.75, 11.95, 33.06], [-5.96, 11.24, 32.95], [1.15, 10.65, 30.84], [-2.2, 13.91, 30.64], [-6.36, 12.57, 30.68], [-2.94, 9.07, 30.64], [-5.88, 11.19, 28.45], [0.56, 12.07, 28.47], [-3.36, 10.5, 28.47], [-2.11, 12.75, 28.05], [-2.84, 8.98, 26.32], [-4.69, 6.51, 25.45], [-3.03, 14.44, 26.0], [1.3, 10.33, 26.42], [-3.57, 5.65, 47.15], [2.82, 6.63, 46.26], [-1.21, 5.26, 46.25], [0.24, 7.25, 46.95], [-0.54, 3.41, 44.59], [-4.09, 6.81, 44.64], [-0.08, 8.37, 44.61], [-8.79, 13.41, 44.35], [0.44, 7.03, 42.37], [-1.12, 4.74, 42.23], [2.93, 6.24, 42.23], [-3.77, 5.53, 42.12], [-8.76, 13.49, 40.05], [-0.14, 8.32, 39.94], [-4.24, 6.94, 39.94], [-0.75, 3.36, 39.83], [-3.71, 5.56, 37.76], [2.88, 6.15, 37.64], [-1.22, 4.77, 37.65], [0.23, 6.94, 37.54], [-0.69, 3.39, 35.46], [-4.28, 6.86, 35.35], [-0.24, 8.36, 35.35], [3.25, 4.77, 35.24], [0.3, 6.97, 33.17], [-1.27, 4.68, 33.06], [2.78, 6.19, 33.06], [-3.92, 5.48, 32.95], [-8.85, 13.32, 31.0], [-0.29, 8.28, 30.81], [-4.38, 6.86, 30.66], [-0.93, 3.33, 30.62], [-3.92, 5.65, 28.26], [2.83, 5.93, 28.62], [-1.51, 4.65, 28.39], [0.14, 6.68, 28.54], [-0.83, 3.47, 26.08], [3.93, 10.06, 27.24], [-0.42, 8.57, 26.96], [3.35, 4.84, 26.21]], "relaxed_positions_A": [[0.86, 4.26, 6.61], [-7.91, 8.86, 6.8], [-8.39, 10.98, 6.68], [-5.57, 14.57, 6.83], [1.54, 2.23, 6.98], [4.61, 6.53, 7.01], [2.45, 6.98, 6.87], [-3.71, 10.61, 7.18], [-1.24, 4.17, 7.16], [-9.96, 8.66, 7.22], [1.72, 5.35, 8.32], [5.25, 7.83, 8.56], [-6.97, 9.46, 8.62], [-8.18, 13.87, 8.6], [-7.81, 11.64, 8.71], [-1.72, 7.27, 8.63], [-5.62, 12.03, 8.86], [2.09, 3.11, 8.9], [-0.47, 5.4, 8.86], [-4.75, 9.9, 8.96], [-0.73, 8.54, 10.27], [4.38, 6.63, 10.39], [2.06, 6.44, 10.34], [-0.46, 2.31, 10.54], [-1.51, 4.33, 10.61], [-7.64, 8.64, 10.62], [-5.64, 14.98, 10.67], [-8.17, 10.86, 10.84], [-10.49, 10.67, 10.84], [-5.37, 8.72, 10.93], [-1.33, 7.42, 12.23], [-5.64, 11.88, 12.31], [-8.17, 14.23, 12.32], [-0.47, 5.26, 12.39], [1.73, 5.68, 12.47], [-4.38, 10.0, 12.47], [2.06, 3.47, 12.56], [0.86, 7.84, 12.63], [-11.36, 9.45, 12.64], [-7.84, 12.02, 12.72], [3.92, 8.64, 14.03], [-4.78, 13.1, 14.1], [-2.33, 6.71, 14.11], [-8.44, 10.48, 14.26], [-7.64, 15.12, 14.34], [1.53, 2.16, 14.34], [-0.73, 2.48, 14.43], [2.33, 6.25, 14.58], [1.73, 8.5, 14.59], [-6.97, 12.97, 14.66], [-4.38, 9.58, 15.97], [2.19, 3.52, 16.05], [-0.86, 5.12, 16.06], [-11.23, 9.5, 16.13], [-1.73, 7.28, 16.22], [-7.84, 11.6, 16.22], [0.47, 7.7, 16.3], [5.12, 7.38, 16.37], [-6.58, 9.72, 16.38], [1.33, 5.54, 16.46], [-6.84, 12.87, 17.77], [1.33, 2.3, 17.84], [-4.05, 10.76, 17.85], [2.58, 6.62, 18.01], [-7.64, 8.64, 18.09], [-1.53, 4.32, 18.09], [-8.69, 10.66, 18.17], [-2.06, 6.52, 18.32], [-7.44, 14.98, 18.33], [0.73, 4.41, 18.41], [-7.45, 11.77, 19.72], [0.46, 7.55, 19.78], [-11.21, 9.86, 19.8], [-6.58, 9.59, 19.83], [-4.4, 10.03, 19.98], [1.75, 5.67, 19.95], [5.15, 7.79, 20.02], [-5.24, 12.19, 20.2], [-8.3, 13.8, 20.07], [-1.74, 7.73, 20.16], [1.0, 4.25, 21.56], [-7.8, 8.74, 21.53], [-8.49, 10.95, 21.52], [-5.34, 14.8, 21.84], [-10.7, 10.73, 21.84], [4.57, 6.53, 21.86], [2.33, 6.8, 21.9], [-3.82, 10.58, 22.15], [-1.29, 4.25, 22.07], [-9.98, 8.59, 22.19], [1.82, 5.21, 23.37], [5.34, 8.02, 23.4], [-6.73, 9.57, 23.2], [-8.18, 13.49, 23.07], [-7.85, 11.47, 23.58], [-1.69, 7.3, 23.57], [-5.61, 11.92, 24.11], [-10.13, 11.39, 23.97], [-0.29, 5.72, 23.66], [-4.79, 9.78, 23.89], [-2.2, 12.9, 6.61], [1.26, 8.86, 6.8], [0.77, 10.98, 6.68], [-2.52, 5.92, 6.83], [-1.51, 10.87, 6.98], [-4.56, 6.53, 7.01], [-6.72, 6.98, 6.87], [-0.66, 1.96, 7.18], [-4.3, 12.81, 7.16], [-0.79, 8.66, 7.22], [-7.44, 5.35, 8.32], [-3.91, 7.83, 8.56], [2.2, 9.46, 8.62], [-5.13, 5.23, 8.6], [1.35, 11.64, 8.71], [-4.77, 15.91, 8.63], [-2.56, 3.38, 8.86], [-0.97, 11.75, 8.9], [-3.52, 14.04, 8.86], [-1.69, 1.26, 8.96], [-9.9, 8.54, 10.27], [-4.79, 6.63, 10.39], [-7.11, 6.44, 10.34], [-3.52, 10.95, 10.54], [-4.57, 12.97, 10.61], [1.52, 8.64, 10.62], [-2.58, 6.34, 10.67], [1.0, 10.86, 10.84], [-1.32, 10.67, 10.84], [3.8, 8.72, 10.93], [-4.38, 16.06, 12.23], [-2.58, 3.24, 12.31], [-5.12, 5.59, 12.32], [-3.53, 13.9, 12.39], [-7.44, 5.68, 12.47], [-1.33, 1.36, 12.47], [-0.99, 12.11, 12.56], [-8.31, 7.84, 12.63], [-2.19, 9.45, 12.64], [1.33, 12.02, 12.72], [-5.25, 8.64, 14.03], [-1.73, 4.46, 14.1], [-5.38, 15.36, 14.11], [0.73, 10.48, 14.26], [-4.58, 6.48, 14.34], [-1.53, 10.8, 14.34], [-3.78, 11.13, 14.43], [-6.84, 6.25, 14.58], [-7.44, 8.5, 14.59], [-3.92, 4.33, 14.66], [-1.33, 0.94, 15.97], [-0.86, 12.16, 16.05], [-3.92, 13.77, 16.06], [-2.06, 9.5, 16.13], [-4.78, 15.92, 16.22], [1.33, 11.6, 16.22], [-8.69, 7.7, 16.3], [-4.05, 7.38, 16.37], [2.58, 9.72, 16.38], [-7.84, 5.54, 16.46], [-3.78, 4.23, 17.77], [-1.73, 10.94, 17.84], [-0.99, 2.12, 17.85], [-6.58, 6.62, 18.01], [1.53, 8.64, 18.09], [-4.58, 12.96, 18.09], [0.47, 10.66, 18.17], [-5.12, 15.17, 18.32], [-4.38, 6.34, 18.33], [-2.33, 13.05, 18.41], [-4.36, 3.1, 19.71], [-8.7, 7.53, 19.77], [-2.09, 9.92, 19.81], [2.6, 9.57, 19.86], [-1.32, 1.36, 19.94], [-7.44, 5.66, 19.95], [-4.07, 7.8, 20.06], [-2.16, 3.56, 20.1], [-5.25, 5.12, 20.13], [-4.78, 16.32, 20.18], [-2.29, 13.01, 21.56], [1.32, 8.77, 21.57], [0.67, 11.02, 21.5], [-2.32, 6.23, 21.75], [-1.55, 10.84, 21.86], [-4.6, 6.46, 21.86], [-6.83, 6.75, 21.88], [-0.71, 1.98, 22.02], [-4.42, 12.81, 22.27], [-0.89, 8.68, 22.18], [-1.3, 13.85, 23.42], [-3.9, 7.77, 23.57], [2.27, 9.5, 23.36], [-5.14, 5.19, 23.69], [1.3, 11.6, 23.56], [-4.84, 15.98, 23.6], [-2.68, 3.37, 23.4], [-0.94, 11.76, 23.72], [-3.43, 14.18, 24.03], [-1.84, 1.3, 23.73], [4.56, 8.53, 47.18], [-7.38, 9.5, 46.29], [-11.41, 8.13, 46.29], [-9.96, 10.13, 46.99], [-4.63, 14.93, 44.63], [4.04, 9.69, 44.68], [-10.28, 11.25, 44.64], [-6.77, 7.64, 44.38], [-9.76, 9.9, 42.4], [-5.21, 16.26, 42.26], [-7.27, 9.11, 42.27], [4.36, 8.41, 42.16], [-6.74, 7.73, 40.08], [-10.34, 11.2, 39.97], [3.9, 9.82, 39.98], [-4.84, 14.87, 39.86], [4.43, 8.44, 37.79], [-7.32, 9.03, 37.68], [-5.31, 16.29, 37.68], [-9.97, 9.82, 37.57], [-4.78, 14.9, 35.5], [3.85, 9.73, 35.38], [1.79, 2.59, 35.39], [-6.96, 7.65, 35.28], [-9.91, 9.85, 33.2], [-5.36, 16.2, 33.09], [-7.42, 9.06, 33.09], [4.21, 8.35, 32.98], [-6.87, 7.66, 30.87], [-10.49, 11.09, 30.73], [3.62, 9.91, 30.98], [-4.86, 14.72, 30.8], [4.35, 8.24, 29.13], [-7.46, 8.85, 28.41], [-5.29, 16.46, 28.93], [-10.04, 9.93, 28.24], [-5.34, 15.37, 26.59], [-6.05, 12.76, 26.09], [1.7, 2.87, 25.9], [-7.23, 7.66, 25.87], [-5.63, 11.41, 47.18], [0.77, 12.39, 46.29], [-3.26, 11.02, 46.29], [-1.81, 13.01, 46.99], [-2.59, 9.16, 44.63], [-6.14, 12.57, 44.68], [-2.13, 14.13, 44.64], [1.38, 10.52, 44.38], [-1.61, 12.78, 42.4], [-3.17, 10.49, 42.26], [0.88, 12.0, 42.27], [-5.83, 11.29, 42.16], [1.41, 10.61, 40.08], [-2.19, 14.08, 39.97], [-6.29, 12.7, 39.98], [-2.81, 9.11, 39.86], [-5.76, 11.32, 37.79], [0.83, 11.91, 37.68], [-3.27, 10.53, 37.68], [-1.83, 12.7, 37.57], [-2.74, 9.14, 35.5], [-6.34, 12.62, 35.38], [-2.29, 14.12, 35.39], [1.19, 10.53, 35.28], [-1.76, 12.73, 33.2], [-3.32, 10.44, 33.09], [0.73, 11.94, 33.09], [-5.97, 11.23, 32.98], [1.14, 10.66, 30.86], [-2.19, 13.91, 30.65], [-6.36, 12.57, 30.7], [-2.94, 9.07, 30.68], [-5.88, 11.2, 28.46], [0.58, 12.07, 28.48], [-3.36, 10.49, 28.49], [-2.1, 12.76, 28.07], [-2.83, 9.0, 26.33], [-4.68, 6.53, 25.42], [-3.03, 14.46, 26.0], [1.3, 10.32, 26.41], [-3.59, 5.65, 47.18], [2.81, 6.62, 46.29], [-1.22, 5.25, 46.29], [0.23, 7.25, 46.99], [-0.56, 3.4, 44.63], [-4.11, 6.81, 44.68], [-0.09, 8.37, 44.64], [-8.8, 13.4, 44.38], [0.42, 7.02, 42.4], [-1.13, 4.73, 42.26], [2.92, 6.23, 42.27], [-3.79, 5.53, 42.16], [-8.78, 13.49, 40.08], [-0.15, 8.32, 39.97], [-4.25, 6.94, 39.98], [-0.77, 3.35, 39.86], [-3.72, 5.55, 37.79], [2.87, 6.15, 37.68], [-1.23, 4.77, 37.68], [0.21, 6.94, 37.57], [-0.7, 3.38, 35.5], [-4.3, 6.85, 35.38], [-0.25, 8.35, 35.39], [3.23, 4.77, 35.28], [0.28, 6.97, 33.2], [-1.28, 4.68, 33.09], [2.77, 6.18, 33.09], [-3.94, 5.47, 32.98], [-8.85, 13.32, 31.04], [-0.29, 8.28, 30.83], [-4.38, 6.86, 30.68], [-0.93, 3.33, 30.67], [-3.92, 5.66, 28.28], [2.84, 5.93, 28.66], [-1.52, 4.64, 28.44], [0.15, 6.68, 28.58], [-0.84, 3.47, 26.12], [3.91, 10.09, 27.28], [-0.43, 8.59, 27.02], [3.35, 4.86, 26.22]], "largest_force_eV_per_A": 0.027}, "run_times": ["structure search with the learned potential PET-MAD and D3 (320 atoms): 768 s on 16 vCPUs (Intel Xeon).", "r²SCAN+rVV10 potentials and edges of a bulk crystal in our DFT code, 2 runs (4 to 40 atoms): 5 to 9 s each on 16 vCPUs (AMD EPYC).", "HSE06 band edges of a bulk crystal in our DFT code (40 atoms): 12 s on 60 vCPUs (AMD EPYC).", "HSE06 band edges of a bulk crystal in our DFT code (4 atoms): 8 s on 16 vCPUs (AMD EPYC).", "r²SCAN+rVV10 relaxation of a slab in our DFT code, 2 runs (320 atoms): 1,228 to 1,724 s each on 60 vCPUs (AMD EPYC, Intel Xeon).", "r²SCAN+rVV10 single point of a slab in our DFT code, 2 runs (320 atoms): 581 to 636 s each on 60 vCPUs (Intel Xeon).", "r²SCAN+rVV10 relaxation of a slab in our DFT code, 3 runs (120 to 200 atoms): 133 to 266 s each on 16 vCPUs (AMD EPYC).", "r²SCAN+rVV10 single point of a slab in our DFT code, 3 runs (120 to 200 atoms): 144 to 176 s each on 16 vCPUs (AMD EPYC)."]}